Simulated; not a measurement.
{"series": "Pairs of N on a site of O with a defect on a site of Ge in quartz-type GeO2, at the charge -1", "what_changes": "the partner", "about": "These values are gathered from the members' own records, and the series may have further members that aren't given here. A pair of members is compared in the methods that have both. The methods disagree on it if two put it in opposite orders, each by more than any stated margin, and it's otherwise too close to tell if one is within that margin. Signs are counted likewise. A percentage is null where the mean size is within the margin. Agreement between methods doesn't show that they're right.", "quantities": [{"quantity": "the relaxation volume with the Fermi level tied to the valence band's edge, in Å³", "methods_and_checks": ["Plane-wave PAW DFT, from supercells' stresses, with each method on its own lattice. Against measurements, and as a share of their mean size, HSE06 missed the volumes of 12 dopants in Si, Ge, GaAs and diamond by 20% on average, the pressure shifts of 16 levels in Si, Ge, GaAs and InP by 19%, and the traceless dipoles of 6 defects in Si and diamond by 26%, with every clear sign right. Most of those levels' shifts are largely the band's own. No other host was checked, and so no oxide or nitride."], "members": [{"member": "Al on a site of Ge", "note": "In the search this pair lay above its separated parts at every Fermi level, so it isn't bound, and would last only while they can't move.", "HSE06": 6.5, "DD-r²SCAN": 5.5, "r²SCAN": 4.8}, {"member": "Hf on a site of Ge", "note": "In the search this pair lay above its separated parts at every Fermi level, so it isn't bound, and would last only while they can't move.", "HSE06": 22.1, "DD-r²SCAN": 20.2, "r²SCAN": 18.1}, {"member": "Y on a site of Ge", "note": "In the search this pair lay above its separated parts at every Fermi level, so it isn't bound, and would last only while they can't move.", "HSE06": 28.4, "DD-r²SCAN": 25.1, "r²SCAN": 21.7}], "agreement": {"margin": 0.7, "all methods": {"on_each_member's_sign": {"agree": 3, "disagree": 0}, "on_each_pair's_order": {"agree": 3, "disagree": 0}}, "DD-r²SCAN against HSE06": {"on_each_member's_sign": {"agree": 3, "disagree": 0}, "on_each_pair's_order": {"agree": 3, "disagree": 0}, "mean_difference": -2.07, "mean_absolute_difference_as_percent_of_the_mean_size": 10.9, "mean_absolute_difference_in_changes_between_members_as_percent_of_their_mean_size": 10.5}, "r²SCAN against HSE06": {"on_each_member's_sign": {"agree": 3, "disagree": 0}, "on_each_pair's_order": {"agree": 3, "disagree": 0}, "mean_difference": -4.13, "mean_absolute_difference_as_percent_of_the_mean_size": 21.8, "mean_absolute_difference_in_changes_between_members_as_percent_of_their_mean_size": 22.8}}}]}